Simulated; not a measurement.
{"property": "migration barrier, by several methods", "host": "NaCl", "host_structure": "rock-salt", "defect": "vacancy of Cl", "charge": 1, "unpaired_electrons": 0, "definition": "One hop of an atom of Cl into the fully charged vacancy, over the shortest distance between two sites of that element (in r²SCAN's perfect crystal, 3.97 Å), counted from the lower of its two ends. It had one elastic band, and no other path or form was sought, so it needn't be the barrier to long-range diffusion. That charge needn't be the stable one.", "in_every_method": "The structures are r²SCAN's, in fixed supercells on the host's r²SCAN lattice, and the other methods' values are at those. A method shares the doubts of those that it builds on. There is no zero-point, thermal or spin–orbit term, and the two functionals have no added dispersion term. The supercells have no spin polarisation. A charged cell has a uniform background, and no correction, which would nearly cancel in a barrier.", "check_against_measurements": "The measured barriers were in cubic halides, LiH, MgO and SrTiO₃, and all but one were under 1 eV, so they say little of other oxides, nitrides or higher charges, whose errors may be several times as large.", "methods": [{"method": "r²SCAN", "program": "dft", "how": "Plane-wave PAW DFT at 520 eV, in 216 sites. The structures were relaxed with Γ alone, and the value is from single points with one mean-value k-point.", "known_error": "It missed 18 measured barriers of vacancies in simple salts and oxides by 0.10 eV on average (at worst 0.34 too low).", "barrier_eV": 0.81, "energies_of_the_band's_images_as_relaxed_eV": [0.0, 0.15, 0.58, 0.81, 0.58, 0.15, 0.0]}, {"method": "HSE06", "program": "dft", "how": "r²SCAN's value, plus the change from r²SCAN to HSE06 in self-consistent single points, in 64 sites at 520 eV with one mean-value k-point.", "known_error": "It missed 18 measured barriers of vacancies in simple salts and oxides by 0.12 eV on average (at worst 0.38 too low).", "barrier_eV": 0.76}, {"method": "RPA+ on r²SCAN's orbitals", "program": "dft", "how": "r²SCAN's value, plus the change from r²SCAN to exact exchange with random-phase correlation and a local short-range correction, evaluated once on r²SCAN's orbitals. That is for the whole cell of 64 sites at 500 eV, without the cores' correlation, at the one k-point (½, ½, 0).", "known_error": "It missed 18 measured barriers of vacancies in simple salts and oxides by 0.09 eV on average (at worst 0.33 too low). Another k-point moved its change by up to 0.24 eV in a test with a small gap, and by 0.03 or less in four others.", "barrier_eV": 0.81, "each_run_with_its_scf": ["8.1 minutes on 32 vCPUs, with 15 GiB", "9.6 minutes on 32 vCPUs, with 15 GiB"]}, {"method": "RPA+ on HSE06's orbitals", "program": "dft", "how": "HSE06's value, plus the change from HSE06 to exact exchange with random-phase correlation and a local short-range correction, evaluated once on HSE06's orbitals. That is for the whole cell of 64 sites at 500 eV, without the cores' correlation, at the one k-point (½, ½, 0).", "known_error": "It missed 18 measured barriers of vacancies in simple salts and oxides by 0.09 eV on average (at worst 0.34 too low). Other k-points moved its change by up to 0.05 eV in five hops in Si and Ge.", "barrier_eV": 0.81, "each_run_with_its_scf": ["11.7 minutes on 32 vCPUs, with 17 GiB", "11.6 minutes on 32 vCPUs, with 17 GiB"]}, {"method": "CCSD(T) embedded in RPA+", "program": "dft", "how": "The value in RPA+ on HSE06's orbitals, plus the change when coupled cluster with singles, doubles and perturbative triples replaces it for 64 electrons on and around 1 Cl and 7 Na, in the same cell and at the same k-point. It keeps about 8 to 11 virtual natural orbitals for each occupied one, with an MP2 correction for more. The rest of the crystal stays in RPA+.", "known_error": "It missed 18 measured barriers of vacancies in simple salts and oxides by 0.09 eV on average (at worst 0.34 too low). A larger region or more virtual orbitals moved it by up to 0.03 eV in five simple closed-shell hops.", "barrier_eV": 0.81, "each_run_with_its_scf_and_rpa": ["49.9 minutes on 32 vCPUs, with 39 GiB", "42.4 minutes on 32 vCPUs, with 38 GiB"]}], "warnings_in_those_runs": {"correlation_precision": "With these settings, the correlated method runs partly below double precision."}, "structures": {"about": "r²SCAN's places in the smaller cell, in Å, of the atoms near the change, at the minimum and then at the saddle, where like atoms are paired by nearness. A star marks CCSD(T)'s region.", "unit_cell_ang": [[5.608, 0.0, 0.0], [0.0, 5.608, 0.0], [0.0, 0.0, 5.608]], "supercell_ang": [[11.215, 0.0, 0.0], [0.0, 11.215, 0.0], [0.0, 0.0, 11.215]], "atoms": ["Cl* 0.00 0.00 0.00 → -1.34 0.03 1.34", "Na* -2.75 0.00 -0.25 → -3.10 0.00 -0.41", "Na* 0.25 0.00 2.75 → 0.41 0.00 3.10", "Na* 0.07 2.81 -0.07 → -0.07 2.84 0.07", "Na* 0.07 -2.81 -0.07 → -0.06 -2.86 0.06", "Na* 0.08 0.00 -2.86 → 0.03 0.00 -2.93", "Na* 2.86 0.00 -0.08 → 2.93 0.00 -0.03", "Na* -2.75 2.99 2.75 → -2.62 2.84 2.61"]}, "run_times": ["r²SCAN relaxation of the crystal, in the DFT code (8 atoms): 16 s on 16 vCPUs (AMD EPYC).", "r²SCAN relaxation, in the DFT code, 4 runs (63 to 215 atoms): 11 to 51 s each on 16 vCPUs (AMD EPYC).", "r²SCAN elastic band, in the DFT code, 2 runs (63 to 215 atoms): 32 to 107 s each on 32 vCPUs (AMD EPYC).", "r²SCAN single point, in the DFT code, 4 runs (63 to 215 atoms): 7 to 42 s each on 16 vCPUs (AMD EPYC).", "HSE06 single point, in the DFT code, 2 runs (63 atoms): 38 to 41 s each on 16 vCPUs (AMD EPYC).", "RPA+ single point on r²SCAN's orbitals, in the DFT code, 2 runs (63 atoms): 485 to 579 s each on 32 vCPUs (AMD EPYC).", "RPA+ single point on HSE06's orbitals, in the DFT code, 2 runs (63 atoms): 694 to 705 s each on 32 vCPUs (AMD EPYC).", "CCSD(T) within RPA+ single point on HSE06's orbitals, in the DFT code, 2 runs (63 atoms): 2,547 to 2,995 s each on 32 vCPUs (AMD EPYC)."]}